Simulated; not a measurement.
{"material": "amorphous Sr₄₁Si₃₈Al₂₁ oxide", "family": "silicate, aluminate and oxynitride glasses", "design": {"Al": 21, "Mg": 0, "Sr": 41, "La": 0, "Y": 0, "Sc": 0, "Ta": 0, "Ti": 0, "nitrogen": 0}, "nominal_atomic_percent": {"Sr": 16.5, "Si": 15.29, "Al": 8.45, "O": 59.76}, "method": "One small cell of this glass, which a learned potential quenched from the melt. r²SCAN in the DFT code relaxed the atoms without spin, in a cell whose volume the potential had set, and HSE06 was run on the result. A gap lies between a cell's highest filled and lowest empty levels at Γ, so tail and defect states count. The formation energy is from the elements' crystals and O₂ and N₂ molecules, with no correction. The quench is many orders of magnitude faster than any real melt's, and the glass has no hydrogen or pores, so a deposited film may be denser or lighter. This composition may crystallise or unmix when it is really melted.", "check_against_measurements": "None of these values has been checked against measurements.", "atoms_in_the_cell": {"Al": 8, "O": 49, "Si": 12, "Sr": 13}, "shows_crystalline_order": false, "formation_energy_ev_per_atom": -3.172, "r2scan_gap_ev": 4.183, "hse06_gap_ev": 5.198, "relaxation": {"converged": true, "steps": 7, "energy_change_ev": -0.079, "largest_force_left_ev_per_angstrom": 0.026}, "structure_from_the_learned_potential": {"cubic_cell_side_angstrom": 10.66, "positions_angstrom": {"Al": [[4.482, 2.764, 4.788], [9.025, 7.673, 9.341], [3.749, 4.569, 8.93], [5.707, 0.27, 3.929], [8.328, 1.144, 1.397], [6.179, 4.374, 6.95], [7.473, 2.72, 4.541], [10.636, 1.655, 10.393]], "O": [[5.465, 9.671, 2.699], [8.828, 2.908, 5.685], [7.471, 7.072, 10.012], [0.964, 9.284, 2.123], [0.565, 0.423, 9.295], [3.98, 6.484, 3.993], [7.949, 7.71, 1.99], [6.131, 8.982, 0.228], [9.842, 0.184, 7.0], [9.469, 4.764, 1.948], [8.495, 2.428, 2.659], [3.13, 7.445, 1.147], [5.714, 6.685, 1.366], [5.249, 0.232, 7.749], [3.75, 1.672, 5.943], [9.301, 10.536, 2.117], [1.829, 2.564, 7.907], [9.412, 5.543, 5.664], [0.845, 8.907, 7.927], [9.155, 9.399, 9.111], [10.218, 6.886, 10.298], [0.643, 3.747, 5.328], [8.899, 1.669, 10.478], [4.24, 6.006, 9.925], [4.922, 1.76, 3.445], [1.606, 5.569, 3.088], [6.001, 3.281, 5.544], [4.191, 0.203, 0.626], [4.838, 10.027, 5.195], [7.143, 3.648, 8.172], [0.406, 3.33, 10.031], [1.717, 8.231, 5.437], [8.844, 6.965, 7.776], [8.214, 7.862, 5.265], [3.132, 7.693, 7.634], [6.669, 0.745, 1.158], [4.573, 4.955, 7.425], [1.992, 5.046, 8.623], [0.72, 1.284, 1.276], [7.127, 3.969, 0.932], [3.861, 4.958, 1.755], [0.497, 0.682, 3.798], [3.363, 3.953, 4.179], [7.208, 0.926, 4.571], [7.287, 4.324, 3.602], [3.968, 3.129, 9.795], [10.277, 4.08, 7.698], [6.846, 5.97, 6.392], [2.81, 10.245, 6.93]], "Si": [[9.916, 4.05, 6.067], [4.301, 0.219, 6.464], [8.083, 4.007, 2.206], [10.388, 10.081, 8.312], [6.923, 7.641, 0.781], [0.999, 3.734, 8.57], [8.37, 6.647, 6.291], [2.139, 8.723, 6.888], [0.279, 0.059, 2.301], [4.21, 6.313, 0.864], [5.548, 10.219, 1.142], [3.176, 5.297, 3.234]], "Sr": [[5.05, 2.738, 1.167], [1.805, 7.315, 9.757], [8.684, 4.588, 9.813], [6.466, 6.717, 3.833], [0.557, 3.324, 2.899], [3.02, 8.719, 3.292], [1.194, 1.42, 5.982], [7.533, 1.315, 8.123], [2.377, 5.667, 6.016], [10.328, 7.064, 2.064], [5.5, 7.342, 8.186], [3.171, 0.981, 9.273], [9.082, 10.044, 4.727]]}}, "structure_relaxed_by_dft": {"cubic_cell_side_angstrom": 10.66, "positions_angstrom": {"Al": [[4.479, 2.771, 4.779], [9.028, 7.662, 9.334], [3.736, 4.545, 8.927], [5.696, 0.282, 3.924], [8.341, 1.134, 1.407], [6.17, 4.364, 6.952], [7.47, 2.715, 4.548], [10.643, 1.633, 10.396]], "O": [[5.471, 9.684, 2.693], [8.809, 2.913, 5.711], [7.46, 7.075, 10.005], [0.946, 9.264, 2.16], [0.575, 0.411, 9.286], [3.988, 6.5, 3.991], [7.951, 7.719, 1.971], [6.14, 9.005, 0.233], [9.858, 0.177, 6.993], [9.451, 4.764, 1.956], [8.508, 2.416, 2.675], [3.143, 7.445, 1.143], [5.721, 6.688, 1.344], [5.256, 0.301, 7.715], [3.731, 1.687, 5.927], [9.304, 10.525, 2.139], [1.821, 2.551, 7.888], [9.386, 5.532, 5.666], [0.85, 8.889, 7.919], [9.169, 9.387, 9.106], [10.221, 6.867, 10.283], [0.632, 3.764, 5.332], [8.91, 1.673, 10.486], [4.223, 5.969, 9.935], [4.921, 1.772, 3.434], [1.617, 5.593, 3.093], [5.995, 3.256, 5.565], [4.213, 0.213, 0.6], [4.799, 10.043, 5.178], [7.131, 3.681, 8.195], [0.425, 3.304, 10.024], [1.787, 8.214, 5.46], [8.805, 6.967, 7.765], [8.206, 7.849, 5.242], [3.163, 7.723, 7.678], [6.671, 0.77, 1.185], [4.557, 4.951, 7.422], [1.982, 5.031, 8.606], [0.721, 1.27, 1.285], [7.132, 3.95, 0.937], [3.878, 4.959, 1.768], [0.506, 0.685, 3.803], [3.36, 3.977, 4.193], [7.198, 0.913, 4.592], [7.279, 4.312, 3.606], [3.956, 3.107, 9.785], [10.259, 4.076, 7.711], [6.822, 5.964, 6.373], [2.812, 10.26, 6.941]], "Si": [[9.905, 4.048, 6.082], [4.288, 0.244, 6.447], [8.076, 3.976, 2.217], [10.395, 10.073, 8.308], [6.922, 7.658, 0.77], [0.996, 3.71, 8.557], [8.343, 6.634, 6.28], [2.169, 8.735, 6.908], [0.276, 0.051, 2.319], [4.216, 6.31, 0.865], [5.559, 10.242, 1.143], [3.186, 5.313, 3.24]], "Sr": [[5.057, 2.745, 1.148], [1.813, 7.306, 9.762], [8.687, 4.578, 9.85], [6.478, 6.699, 3.801], [0.538, 3.33, 2.893], [3.032, 8.741, 3.292], [1.203, 1.421, 5.955], [7.545, 1.366, 8.081], [2.373, 5.712, 6.017], [10.323, 7.054, 2.068], [5.521, 7.301, 8.209], [3.176, 0.981, 9.255], [9.077, 10.048, 4.73]]}}, "run_times": ["a learned potential's quench at 7 K/ps in LAMMPS, 4 melts to a run, 4 runs (400 atoms): 2,440 to 3,563 s each on 4 vCPUs (AMD EPYC, Intel Xeon).", "a learned potential's quench of 6 small cells in LAMMPS (77 atoms): 204 s on 4 vCPUs (AMD EPYC).", "r²SCAN relaxation, 6 runs (77 to 82 atoms): 26 to 107 s each on 16 vCPUs (AMD EPYC, Intel Xeon).", "r²SCAN single point, 6 runs (77 to 82 atoms): 6 to 23 s each on 16 vCPUs (AMD EPYC, Intel Xeon).", "HSE06 single point, 6 runs (77 to 82 atoms): 11 to 57 s each on 16 vCPUs (AMD EPYC, Intel Xeon)."]}